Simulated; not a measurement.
{"title": "Diffusion of Br through ZrN, as an interstitial", "series": ["Br in conducting nitrides, between the sites", "Light impurities in ZrN, between the sites"], "method": "Plane-wave PAW DFT in VASP 6.6.1, in a neutral periodic cell of the ideal crystal, of fixed size, with no spin–orbit coupling. The supercells have no spin, though PBEsol tested the guest's main structures for a moment. The learned potentials PET-OMat-S 1.0 and PET-MAD-S 1.6 proposed structures and shaped the optimiser's steps, and give none of the values. r²SCAN relaxed them with quicker settings: a coarse 2×2×2 k-mesh, a smearing of 0.2 eV, a cutoff of 400 eV, and softer PAW datasets, some with fewer semicore shells. Those also gave the guest's force constants, by central differences with the host held still. Its final energies are single points at 500 eV, with the recommended or harder datasets, on a 6×6×6 mesh in the coarse mesh's density (Harris's energy), extrapolated from a smearing of 0.1 eV to none. For those each structure was given any symmetry that it had within 0.1 Å, and stretched to those datasets' lattice, which was relaxed at 800 eV. r²SCAN+rVV10, PBEsol and RPBE gave single points at those structures on the coarse mesh, stretched to each one's own lattice (for r²SCAN+rVV10 only to first order, by the pressure), and take r²SCAN's correction for the mesh and its force constants. Each relaxed its own gases and elements.", "search": "Between them the potentials found 23 forms and tried 209 paths. r²SCAN's runs on those that could matter numbered 30 for single points, 1 for relaxations and 3 for searches for saddles. Each new saddle that converged was followed down to its ends. Twenty random cases were searched again, harder and from another seed but with the same potentials. They gave no path that was over 0.02 eV (1%) lower. The guest may push out a host atom that stays near, but the crystal has no other defect. In a real film, grain boundaries are often much faster than the lattice.", "definitions": "A migration barrier is the highest saddle of the lowest path found on which the guest can travel without end in those directions, over its lowest form. Directions are on the conventional cell's three axes. The diffusivity is a lone interstitial's, from harmonic transition-state theory for each hop found, summed over the crystal's network of them. It counts only the guest's own vibrations, and leaves out the host's, tunnelling, recrossing, expansion, melting and changes of phase. The theory fails where a barrier is under a few kT, and an error of 0.1 eV is 0.75 decades at 400 °C. The activation energy and D₀ are those of the tangent to ln D against 1/kT. The permeability is the interstitials' steady flux times a film's thickness, with 1 bar of each named gas on one side and no guest on the other. It assumes a dilute solution, surfaces in equilibrium with the gases, and that no compound of the guest forms, so under a reactive gas it's only a coefficient, to be scaled down to the guest's real activity. A relaxation volume is the defect's swelling of the crystal at a fixed shape: the rise in the cell's pressure times its volume, over the bulk modulus for an even scaling of the perfect crystal. A free crystal's can differ much where the crystal is anisotropic or its atoms shift under pressure, and a small one even in sign. The strain energy is roughly what the even swelling would release, and hasn't been taken off.", "known_errors": "We found no sound measurement for this sort of guest and host, so these values are unchecked. In tests, a still finer mesh moved barriers by up to 0.04 eV (3%) in eight cases, harder datasets at 600 eV by up to 0.01 eV (1%) in six, and a self-consistent density by as much in five. The fine mesh's own correction can be 0.2 eV (about 10%), so the path that the coarse one chose may not be quite the lowest. The cell's size wasn't tested. Relaxation volumes come from the coarse mesh, and were up to 12% off for five interstitials, and probably about 20% for copper's vacancy, though one doubtful test gave 50%. A hop that seemed to lie well under the highest had only one single point, which can miss its top.", "doubts": ["Some of these results are doubtful; see the notes after them."], "host": {"name": "ZrN", "structure": "rock salt", "space_group": "Fm-3m (225)", "r²SCAN lattice constants, Å": [4.586, 4.586, 4.586], "r²SCAN bulk modulus, under a uniform stretch with no relaxation, GPa": 263, "supercell": "128 sites, about 13 Å or more from their images", "formation energy, eV per atom": {"r²SCAN": -1.94, "r²SCAN+rVV10": -2.03, "PBEsol": -1.94, "RPBE": -1.55}, "r²SCAN mean Bader charges, e": {"Zr": 1.96, "N": -1.96}}, "traps": "In r²SCAN, the N vacancy binds this guest by 5.97 eV. In r²SCAN, the Zr vacancy binds this guest by 4.60 eV. With vacancies in equilibrium, r²SCAN has at most about 10^-18 of the guests as interstitials at 400 °C. So a measured diffusivity would be that much lower, unless the guest moves faster with vacancies, which wasn't calculated. Such traps lower the effective diffusivity, but not the steady permeation by interstitials.", "values": {"migration barrier in all three dimensions, eV": {"static": {"r²SCAN": 2.8, "r²SCAN+rVV10": 2.86, "PBEsol": 2.77, "RPBE": 2.46}, "with zero-point energies": {"r²SCAN": 2.79, "r²SCAN+rVV10": 2.85, "PBEsol": 2.76, "RPBE": 2.45}}, "agreement": "r²SCAN, r²SCAN+rVV10, PBEsol and RPBE put the lowest static barrier from 2.46 to 2.86 eV, a spread of 14% of r²SCAN's value.", "diffusivity": {"log₁₀ D, with D in m²/s": {"100 °C": {"r²SCAN": -45.0, "r²SCAN+rVV10": -45.8, "PBEsol": -44.6, "RPBE": -40.4}, "400 °C": {"r²SCAN": -28.1, "r²SCAN+rVV10": -28.6, "PBEsol": -27.9, "RPBE": -25.6}, "800 °C": {"r²SCAN": -20.3, "r²SCAN+rVV10": -20.6, "PBEsol": -20.2, "RPBE": -18.7}}, "activation energy at 400 °C, eV": {"r²SCAN": 2.8, "r²SCAN+rVV10": 2.86, "PBEsol": 2.77, "RPBE": 2.46}, "log₁₀ D₀ at 400 °C, with D₀ in m²/s": {"r²SCAN": -7.2, "r²SCAN+rVV10": -7.2, "PBEsol": -7.2, "RPBE": -7.2}}, "log₁₀ of the permeability, in atoms m⁻¹ s⁻¹": {"under Br₂": {"100 °C": {"r²SCAN": -141.5, "r²SCAN+rVV10": -140.7, "PBEsol": -141.3, "RPBE": -138.2}, "400 °C": {"r²SCAN": -70.8, "r²SCAN+rVV10": -70.4, "PBEsol": -70.7, "RPBE": -69.0}, "800 °C": {"r²SCAN": -38.0, "r²SCAN+rVV10": -37.7, "PBEsol": -37.9, "RPBE": -36.8}}, "under HBr and H₂": {"100 °C": {"r²SCAN": -149.1, "r²SCAN+rVV10": -148.3, "PBEsol": -148.8, "RPBE": -145.1}, "400 °C": {"r²SCAN": -75.2, "r²SCAN+rVV10": -74.8, "PBEsol": -75.0, "RPBE": -73.0}, "800 °C": {"r²SCAN": -40.9, "r²SCAN+rVV10": -40.6, "PBEsol": -40.8, "RPBE": -39.5}}}}, "the lowest form, in r²SCAN": {"form": "The guest is on a site of N, 0.35 Å from its centre. An atom of N (2.4 Å from the guest) lies off the sites, or shares one.", "guest's nearest atoms' distances, Å": {"N": [2.38, 2.99, 2.99, 2.99], "Zr": [2.47, 2.47, 2.47, 2.67, 2.67, 2.67]}, "guest's Bader charge, e": -0.83, "guest's Bader volume, Å³": 17.8, "quanta of the guest's vibrations, meV": [32, 32, 34], "relaxation volume, Å³": 27.9, "strain energy of the fixed cell, eV": 0.41, "atoms around the guest (x y z from it, Å)": "N 1.37 -1.37 1.37; Zr -2.45 -0.24 0.24; Zr 0.24 -0.24 -2.45; Zr 0.24 2.45 0.24; Zr 0.24 -2.65 0.24; Zr 0.24 -0.24 2.65; Zr 2.65 -0.24 0.24; N -2.11 -0.20 -2.11; N -2.11 2.11 0.20; N 0.20 2.11 -2.11; N 0.20 2.07 2.51; N 0.20 -2.51 -2.07; N 2.51 2.07 0.20; N 2.51 -0.20 -2.07; N -2.07 -2.51 0.20; N -2.07 -0.20 2.51"}, "the highest saddle for travel in all three dimensions, in r²SCAN": {"on a hop in which": "the guest moves 1.63 Å and an atom of N moves 1.62 Å", "form": "The guest lies 1.45 Å from the nearest site, which is one of N. Site with no atom of its own within 0.7 Å: N (1.5 Å from the guest). An atom of N (2.3 Å from the guest) lies off the sites, or shares one.", "guest's nearest atoms' distances, Å": {"N": [2.3, 2.51, 2.51, 2.51], "Zr": [2.36, 2.36, 2.36, 2.53]}, "guest's Bader charge, e": -0.62, "guest's Bader volume, Å³": 16.0, "quanta of the guest's vibrations across the path, meV": [42, 42], "relaxation volume, Å³": 33.4, "strain energy of the fixed cell, eV": 0.59, "atoms around the guest (x y z from it, Å)": "N -1.33 -1.33 -1.33; Zr -1.04 -1.04 1.85; Zr -1.04 1.85 -1.04; Zr 1.85 -1.04 -1.04; N -0.98 1.64 1.64; N 1.64 -0.98 1.64; N 1.64 1.64 -0.98; Zr 1.46 1.46 1.46; Zr -3.22 -0.84 -0.84; Zr -0.84 -3.22 -0.84; Zr -0.84 -0.84 -3.22"}, "path": {"about": "These hops can be repeated without end, with any steps between forms that differ by under 0.35 Å, which are taken to have no barrier and aren't listed. Energies here are r²SCAN's with the quicker settings, which can be 0.1 eV or more off, over form A, which is the lowest. A form with no energy wasn't fully relaxed in DFT, and its shape may be a learned potential's.", "forms": {"A": {"energy, eV": 0.0, "form": "The guest is on a site of N, 0.35 Å from its centre. An atom of N (2.4 Å from the guest) lies off the sites, or shares one.", "guest's nearest atoms' distances, Å": {"N": [2.38, 2.99, 2.99, 2.99], "Zr": [2.47, 2.47, 2.47, 2.67, 2.67, 2.67]}}, "B": {"energy, eV": null, "form": "The guest is on a site of N, 0.06 Å from its centre. Site with no atom of its own within 0.7 Å: N (3.3 Å from the guest). An atom of N (2.5 Å from the guest) lies off the sites, or shares one. An atom of N (3.9 Å from the guest) lies off the sites, or shares one.", "guest's nearest atoms' distances, Å": {"N": [2.48, 3.19, 3.22, 3.22, 3.22, 3.22], "Zr": [2.56, 2.56, 2.57, 2.57, 2.65, 2.65]}}, "C": {"energy, eV": null, "form": "The guest lies 1.98 Å from the nearest site, which is one of N.", "guest's nearest atoms' distances, Å": {"Zr": [2.38, 2.38, 2.39, 2.39], "N": [2.39, 2.39, 2.39, 2.39]}}}, "hops": [{"from": "A", "to": "B", "top, eV": null, "note": "No saddle was shown to join these forms. The path is a learned potential's or a straight one, which DFT checked only by single points."}, {"from": "B", "to": "A", "top, eV": null, "note": "No saddle was shown to join these forms. The path is a learned potential's or a straight one, which DFT checked only by single points."}, {"from": "A", "to": "C", "in which": "the guest moves 1.63 Å and an atom of N moves 1.62 Å", "top, eV": 2.77}, {"from": "C", "to": "A", "in which": "the guest moves 1.63 Å and an atom of N moves 1.62 Å", "top, eV": 2.77}]}, "notes_on_the_results": {"doubts": ["The fixed cell holds 0.41 eV of strain with the lowest interstitial, and in a larger one its energy would probably be lower by half of that or more.", "The fixed cell holds 0.59 eV of strain with the highest saddle, and in a larger one its energy would probably be lower by half of that or more."]}, "run_times": ["a perfect crystal, relaxed in r²SCAN in VASP, 3 runs (2 atoms): 53 to 218 s each on 32 vCPUs (AMD EPYC).", "a perfect crystal, relaxed in PBEsol in VASP, 2 runs (2 atoms): 59 to 96 s each on 32 vCPUs (AMD EPYC).", "a perfect crystal, relaxed in RPBE in VASP, 2 runs (2 atoms): 71 to 82 s each on 32 vCPUs (AMD EPYC).", "a perfect crystal, relaxed in r²SCAN+rVV10 in VASP, 2 runs (2 atoms): 97 to 293 s each on 32 vCPUs (AMD EPYC, Intel Xeon).", "a reference gas, relaxed in r²SCAN in VASP, with its vibrations, 4 runs (2 atoms): 171 to 351 s each on 16 vCPUs (AMD EPYC).", "a reference gas, relaxed in PBEsol in VASP, with its vibrations, 4 runs (2 atoms): 78 to 195 s each on 16 vCPUs (AMD EPYC).", "a reference gas, relaxed in RPBE in VASP, with its vibrations, 4 runs (2 atoms): 80 to 185 s each on 16 vCPUs (AMD EPYC).", "a reference gas, relaxed in r²SCAN+rVV10 in VASP, with its vibrations, 4 runs (2 atoms): 389 to 1,448 s each on 16 vCPUs (AMD EPYC).", "single points in r²SCAN and r²SCAN+rVV10 in VASP, with Bader charges by critic2, and r²SCAN's levels on the fine mesh, 3 runs (128 to 129 atoms): 5,369 to 8,627 s each on 32 vCPUs (AMD EPYC, Intel Xeon).", "a PBEsol single point in VASP, on the coarse mesh, 3 runs (128 to 129 atoms): 1,010 to 1,195 s each on 16 vCPUs (AMD EPYC).", "a RPBE single point in VASP, on the coarse mesh, 3 runs (128 to 129 atoms): 791 to 1,318 s each on 16 vCPUs (AMD EPYC, Intel Xeon).", "a search for forms and paths with the learned potential PET-OMat-S 1.0, which only proposes structures (129 atoms): 3,281 s on 8 vCPUs (AMD EPYC).", "a search for forms and paths with the learned potential PET-MAD-S 1.6, which only proposes structures (129 atoms): 3,363 s on 8 vCPUs (AMD EPYC).", "the choice of the next runs, with any further paths from the learned potential PET-OMat-S 1.0, 6 runs: 4 to 8 s each on 4 vCPUs (AMD EPYC, Intel Xeon).", "a r²SCAN single point in VASP, to screen a proposed structure, 30 runs (129 atoms): 836 to 1,950 s each on 16 vCPUs (AMD EPYC, Intel Xeon).", "a r²SCAN relaxation in VASP, with the guest's force constants (129 atoms): 2,804 s on 32 vCPUs (Intel Xeon).", "a r²SCAN search for a saddle in VASP, with the guest's force constants and a descent to its ends, 3 runs (129 atoms): 1,980 to 8,292 s each on 32 vCPUs (AMD EPYC, Intel Xeon).", "PBEsol single points in VASP, with and without spin, 2 runs (129 atoms): 2,611 to 2,702 s each on 16 vCPUs (AMD EPYC)."]}